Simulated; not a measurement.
{"series": "On surfaces of Al₂O₃ that end in a halide, a metal atom takes 1 NH₃", "what_changes": "the face or the site", "about": "These values are gathered from the members' own records, and the series may have further members that aren't given here. A pair of members is compared in the methods that have both. The methods disagree on it if two put it in opposite orders, each by more than any stated margin, and it's otherwise too close to tell if one is within that margin. Signs are counted likewise. A percentage is null where the mean size is within the margin. Agreement between methods doesn't show that they're right.", "quantities": [{"quantity": "the energy to take up the last ligand, in eV", "methods_and_checks": ["A model of a step in thermal atomic layer etching. Materials and reagents are varied systematically, so this pair needn't be a known or workable etch. Each value is the energy of its equation's right side less the left, so a large positive one is a very unfavourable step. What isn't in square brackets is a gas. Each gas is the one written molecule, though some would condense or form dimers, as those of Al and Ga do strongly. Plane-wave PAW DFT, with no zero-point terms. Learned potentials proposed the structures, r²SCAN+rVV10 converged them, and any other method is a single point on those. RPBE has no dispersion term, so can put a state that dispersion binds, as it does a large adsorbed molecule, far too high. This sort of step hasn't been checked against measurements on surfaces. With two or more ligands on the atom, one search alone can miss a far lower form. "], "members": [{"member": "amorphous Al₂O₃ with 7.2 F per nm²", "note": "[surface] + NH₃ → [Al with 1 NH₃]. With 1 NH₃, 1 of the surface's own F has gone to a new site, and that state's energy includes this, on which the methods can differ much. The whole face can rebuild to a lower form. Its own record lists a doubt.", "r²SCAN+rVV10": -1.64, "HSE06-D3(BJ)": -1.61, "rev-vdW-DF2": -1.49, "RPBE": -1.04, "ωB97M-V": -1.62}, {"member": "fluorinated α-Al₂O₃(0001), with 10.2 F per nm²", "note": "[surface] + NH₃ → [Al with 1 NH₃]. It starts from a rebuilt surface, 0.97 eV below the prepared one in r²SCAN+rVV10, in which the Al atom has moved 5.5 Å and has 3 F and 3 O as neighbours. With 1 NH₃, 1 of the surface's own F has gone to a new site, and that state's energy includes this, on which the methods can differ much. Its own record lists a doubt.", "r²SCAN+rVV10": -2.02, "HSE06-D3(BJ)": -2.03, "rev-vdW-DF2": -1.9, "RPBE": -1.59, "ωB97M-V": -1.95}, {"member": "fluorinated α-Al₂O₃(0001), with 15.3 F per nm²", "note": "One of its states wasn't found as a sound minimum, though it may have one."}], "agreement": {"margin": 0.03, "all methods but RPBE": {"on_each_member's_sign": {"agree": 2, "disagree": 0}, "on_each_pair's_order": {"agree": 1, "disagree": 0}}, "all methods": {"on_each_member's_sign": {"agree": 2, "disagree": 0}, "on_each_pair's_order": {"agree": 1, "disagree": 0}}, "HSE06-D3(BJ) against r²SCAN+rVV10": {"on_each_member's_sign": {"agree": 2, "disagree": 0}, "on_each_pair's_order": {"agree": 1, "disagree": 0}, "mean_difference": 0.01, "mean_absolute_difference_as_percent_of_the_mean_size": 1.1, "mean_absolute_difference_in_changes_between_members_as_percent_of_their_mean_size": 10.5}, "rev-vdW-DF2 against r²SCAN+rVV10": {"on_each_member's_sign": {"agree": 2, "disagree": 0}, "on_each_pair's_order": {"agree": 1, "disagree": 0}, "mean_difference": 0.135, "mean_absolute_difference_as_percent_of_the_mean_size": 7.4, "mean_absolute_difference_in_changes_between_members_as_percent_of_their_mean_size": 7.9}, "ωB97M-V against r²SCAN+rVV10": {"on_each_member's_sign": {"agree": 2, "disagree": 0}, "on_each_pair's_order": {"agree": 1, "disagree": 0}, "mean_difference": 0.045, "mean_absolute_difference_as_percent_of_the_mean_size": 2.5, "mean_absolute_difference_in_changes_between_members_as_percent_of_their_mean_size": 13.2}, "RPBE against r²SCAN+rVV10": {"on_each_member's_sign": {"agree": 2, "disagree": 0}, "on_each_pair's_order": {"agree": 1, "disagree": 0}, "mean_difference": 0.515, "mean_absolute_difference_as_percent_of_the_mean_size": 28.1, "mean_absolute_difference_in_changes_between_members_as_percent_of_their_mean_size": 44.7}}}, {"quantity": "the energy for the atom to leave with its ligands, in eV", "methods_and_checks": ["A model of a step in thermal atomic layer etching. Materials and reagents are varied systematically, so this pair needn't be a known or workable etch. Each value is the energy of its equation's right side less the left, so a large positive one is a very unfavourable step. What isn't in square brackets is a gas. Each gas is the one written molecule, though some would condense or form dimers, as those of Al and Ga do strongly. Plane-wave PAW DFT, with no zero-point terms. Learned potentials proposed the structures, r²SCAN+rVV10 converged them, and any other method is a single point on those. RPBE has no dispersion term, so can put a state that dispersion binds, as it does a large adsorbed molecule, far too high. This sort of step hasn't been checked against measurements on surfaces. With two or more ligands on the atom, one search alone can miss a far lower form. "], "members": [{"member": "amorphous Al₂O₃ with 7.2 F per nm²", "note": "[Al with 1 NH₃] → [vacancy] + AlF₃(NH₃). With 1 NH₃, 1 of the surface's own F has gone to a new site, and that state's energy includes this, on which the methods can differ much. The whole face can rebuild to a lower form. Its own record lists a doubt.", "r²SCAN+rVV10": 3.09, "HSE06-D3(BJ)": 3.01, "rev-vdW-DF2": 2.55, "RPBE": 1.3, "ωB97M-V": 2.98}, {"member": "fluorinated α-Al₂O₃(0001), with 10.2 F per nm²", "note": "[Al with 1 NH₃] → [vacancy] + AlF₃(NH₃). It starts from a rebuilt surface, 0.97 eV below the prepared one in r²SCAN+rVV10, in which the Al atom has moved 5.5 Å and has 3 F and 3 O as neighbours. With 1 NH₃, 1 of the surface's own F has gone to a new site, and that state's energy includes this, on which the methods can differ much. Its own record lists a doubt.", "r²SCAN+rVV10": 4.6, "HSE06-D3(BJ)": 4.5, "rev-vdW-DF2": 4.08, "RPBE": 2.96, "ωB97M-V": 4.45}, {"member": "fluorinated α-Al₂O₃(0001), with 15.3 F per nm²", "note": "One of its states wasn't found as a sound minimum, though it may have one."}], "agreement": {"margin": 0.03, "all methods but RPBE": {"on_each_member's_sign": {"agree": 2, "disagree": 0}, "on_each_pair's_order": {"agree": 1, "disagree": 0}}, "all methods": {"on_each_member's_sign": {"agree": 2, "disagree": 0}, "on_each_pair's_order": {"agree": 1, "disagree": 0}}, "HSE06-D3(BJ) against r²SCAN+rVV10": {"on_each_member's_sign": {"agree": 2, "disagree": 0}, "on_each_pair's_order": {"agree": 1, "disagree": 0}, "mean_difference": -0.09, "mean_absolute_difference_as_percent_of_the_mean_size": 2.3, "mean_absolute_difference_in_changes_between_members_as_percent_of_their_mean_size": 1.3}, "rev-vdW-DF2 against r²SCAN+rVV10": {"on_each_member's_sign": {"agree": 2, "disagree": 0}, "on_each_pair's_order": {"agree": 1, "disagree": 0}, "mean_difference": -0.53, "mean_absolute_difference_as_percent_of_the_mean_size": 13.8, "mean_absolute_difference_in_changes_between_members_as_percent_of_their_mean_size": 1.3}, "ωB97M-V against r²SCAN+rVV10": {"on_each_member's_sign": {"agree": 2, "disagree": 0}, "on_each_pair's_order": {"agree": 1, "disagree": 0}, "mean_difference": -0.13, "mean_absolute_difference_as_percent_of_the_mean_size": 3.4, "mean_absolute_difference_in_changes_between_members_as_percent_of_their_mean_size": 2.6}, "RPBE against r²SCAN+rVV10": {"on_each_member's_sign": {"agree": 2, "disagree": 0}, "on_each_pair's_order": {"agree": 1, "disagree": 0}, "mean_difference": -1.71, "mean_absolute_difference_as_percent_of_the_mean_size": 44.6, "mean_absolute_difference_in_changes_between_members_as_percent_of_their_mean_size": 9.9}}}, {"quantity": "the energy of the whole removal from this site, in eV", "methods_and_checks": ["A model of a step in thermal atomic layer etching. Materials and reagents are varied systematically, so this pair needn't be a known or workable etch. Each value is the energy of its equation's right side less the left, so a large positive one is a very unfavourable step. What isn't in square brackets is a gas. Each gas is the one written molecule, though some would condense or form dimers, as those of Al and Ga do strongly. Plane-wave PAW DFT, with no zero-point terms. Learned potentials proposed the structures, r²SCAN+rVV10 converged them, and any other method is a single point on those. RPBE has no dispersion term, so can put a state that dispersion binds, as it does a large adsorbed molecule, far too high. This sort of step hasn't been checked against measurements on surfaces. With two or more ligands on the atom, one search alone can miss a far lower form. "], "members": [{"member": "amorphous Al₂O₃ with 7.2 F per nm²", "note": "[surface] + NH₃ → [vacancy] + AlF₃(NH₃). The whole face can rebuild to a lower form. Its own record lists a doubt.", "r²SCAN+rVV10": 1.45, "HSE06-D3(BJ)": 1.4, "rev-vdW-DF2": 1.06, "RPBE": 0.26, "ωB97M-V": 1.36}, {"member": "fluorinated α-Al₂O₃(0001), with 10.2 F per nm²", "note": "[surface] + NH₃ → [vacancy] + AlF₃(NH₃). It starts from a rebuilt surface, 0.97 eV below the prepared one in r²SCAN+rVV10, in which the Al atom has moved 5.5 Å and has 3 F and 3 O as neighbours. Its own record lists a doubt.", "r²SCAN+rVV10": 2.58, "HSE06-D3(BJ)": 2.47, "rev-vdW-DF2": 2.18, "RPBE": 1.37, "ωB97M-V": 2.51}, {"member": "fluorinated α-Al₂O₃(0001), with 15.3 F per nm²", "note": "[surface] + NH₃ → [vacancy] + AlF₃(NH₃). Its own record lists a doubt.", "r²SCAN+rVV10": 2.98, "HSE06-D3(BJ)": 2.79, "rev-vdW-DF2": 2.3, "RPBE": 0.95, "ωB97M-V": 2.87}], "agreement": {"margin": 0.03, "all methods but RPBE": {"on_each_member's_sign": {"agree": 3, "disagree": 0}, "on_each_pair's_order": {"agree": 3, "disagree": 0}}, "all methods": {"on_each_member's_sign": {"agree": 3, "disagree": 0}, "on_each_pair's_order": {"agree": 2, "disagree": 1}}, "HSE06-D3(BJ) against r²SCAN+rVV10": {"on_each_member's_sign": {"agree": 3, "disagree": 0}, "on_each_pair's_order": {"agree": 3, "disagree": 0}, "mean_difference": -0.117, "mean_absolute_difference_as_percent_of_the_mean_size": 5.0, "mean_absolute_difference_in_changes_between_members_as_percent_of_their_mean_size": 9.2}, "rev-vdW-DF2 against r²SCAN+rVV10": {"on_each_member's_sign": {"agree": 3, "disagree": 0}, "on_each_pair's_order": {"agree": 3, "disagree": 0}, "mean_difference": -0.49, "mean_absolute_difference_as_percent_of_the_mean_size": 21.0, "mean_absolute_difference_in_changes_between_members_as_percent_of_their_mean_size": 19.0}, "ωB97M-V against r²SCAN+rVV10": {"on_each_member's_sign": {"agree": 3, "disagree": 0}, "on_each_pair's_order": {"agree": 3, "disagree": 0}, "mean_difference": -0.09, "mean_absolute_difference_as_percent_of_the_mean_size": 3.9, "mean_absolute_difference_in_changes_between_members_as_percent_of_their_mean_size": 2.6}, "RPBE against r²SCAN+rVV10": {"on_each_member's_sign": {"agree": 3, "disagree": 0}, "on_each_pair's_order": {"agree": 2, "disagree": 1}, "mean_difference": -1.48, "mean_absolute_difference_as_percent_of_the_mean_size": 63.2, "mean_absolute_difference_in_changes_between_members_as_percent_of_their_mean_size": 54.9}}}]}